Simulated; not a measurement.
{"subject": "Segregation of B to the Σ3 (111)[1-10] symmetric tilt boundary of Rh (fcc)", "series": ["Guests at the Σ3 (111)[1-10] symmetric tilt boundary of Rh (fcc), in which the guest changes", "B at the grain boundaries of Rh (fcc), in which the boundary changes", "B at the Σ3 (111)[1-10] symmetric tilt boundary of fcc metals, in which the host changes"], "method": "Plane-wave PAW r²SCAN, at a cutoff of 450 eV, with no spin–orbit coupling, zero-point energy or entropy. The periodic cell has 144 sites and one guest for every 0.75 nm² of the boundary, 9.3 Å from its images. Its size is fixed, and its second boundary, whose atoms are held, is 13.2 Å away. The learned potential PET-MAD proposed forms at the boundary from 33 starts. r²SCAN relaxed 5 of those forms, mostly the likeliest to be lowest. The perfect crystal, in a cell of 108 sites, was searched likewise. The starts had the guest both on sites and in holes, and an atom that it replaces goes to the perfect crystal. A guest beside a vacancy wasn't tried, and a large one may lie lower there. Relaxations ran to 0.015 eV/Å, looser than the program's default, on 6 k-points with a Gaussian smearing of 0.25 eV. Each energy is a single point on 30 k-points, at a smearing of 0.15 eV, with a search for lower electronic states, extrapolated to no smearing. In those the program solves a few k-points and interpolates to the rest, which isn't its default, and the search's trials take a coarser mesh. The other cells' meshes are about as dense. The other methods are such single points on r²SCAN's lowest structures, scaled to their own volume of Rh: PBEsol (360 eV, lengths × 0.9943) and RPBE (360 eV, lengths × 1.0142). Neighbours are an element's atoms up to 1.25 times as far as its nearest. A segregation energy is a form's energy less that of the guest's lowest form in the perfect crystal, so a negative one means that the boundary binds it. Whether the guest would dissolve or precipitate isn't tested.", "known_errors": "In our tests on 14 cases in metals, twice the area moved the lowest segregation energy by 0.04 eV on average (6% of the mean size, and at most 0.20 eV), and the change in the work of separation by 0.05 eV on average (5% of the mean size, and at most 0.39 eV). Harder searches on other potentials found a form over 0.05 eV lower, in the bulk or at the boundary, in none of 40 random cases, and on the faces in 1 of 40.", "lab_check": "This sort missed its lab check, of segregation energies in metals. Differences between guests' enthalpies in one metal were off by 0.43 eV, or 139% of their measured size. The median of three of our higher-energy boundaries stood for a polycrystal. Ours is the lowest site's energy at 0 K, while a measurement is made hot, and averages over many sites.", "clean_boundary": {"method": "r²SCAN", "crystal": "fcc", "sigma": 3, "disorientation_deg": 60.0, "energy_J_m2": 0.133, "excess_volume_A": 0.0, "work_of_separation_J_m2": 4.39, "roomiest_hole_radius_A": 1.9, "roomiest_hole_radius_in_the_bulk_A": 1.9, "repeat_in_coincidence_cells": 1, "found_by": "A search of 3,485 trials on interatomic potentials, ranked by the learned PET-MAD, varied the grains' slide, the boundary's number of atoms and its repeat, at the crystal's composition. r²SCAN relaxed the lowest candidates, and this is the lowest of those that ended soundly, or the simplest that ties with it."}, "in_the_perfect_crystal": [{"form": "interstitial", "r²SCAN": {"nearest_site_of_the_clean_cell_A": 1.9, "guest_to_neighbours_A": {"Rh": [2.03, 2.03, 2.03, 2.03, 2.03, 2.03]}, "guest_Voronoi_volume_A3": 8.3, "largest_move_of_the_host_A": 0.13, "guest_Bader_charge_e": 0.31}}, {"form": "in place of Rh", "r²SCAN": {"site_without_the_guest": {"neighbours": "12 Rh at a mean 2.69 Å", "Voronoi_volume_A3": 13.7}, "guest_off_that_site_A": 1.31, "guest_to_neighbours_A": {"Rh": [2.03, 2.03, 2.03, 2.03, 2.49]}, "guest_Voronoi_volume_A3": 12.1, "largest_move_of_the_host_A": 0.06, "guest_Bader_charge_e": 0.33, "above_the_lowest_eV": 1.23}}], "at_the_boundary": [{"form": "interstitial, 3.3 Å from the plane", "such_places_per_nm2": 31.98, "r²SCAN": {"nearest_site_of_the_clean_cell_A": 1.89, "guest_to_neighbours_A": {"Rh": [2.03, 2.03, 2.03, 2.03, 2.03, 2.03]}, "guest_Voronoi_volume_A3": 8.3, "largest_move_of_the_host_A": 0.14, "guest_Bader_charge_e": 0.31, "segregation_energy_eV": 0.01}}, {"form": "interstitial, 1.2 Å from the plane", "such_places_per_nm2": 31.98, "r²SCAN": {"nearest_site_of_the_clean_cell_A": 1.86, "guest_to_neighbours_A": {"Rh": [2.01, 2.01, 2.01, 2.04, 2.04, 2.04]}, "guest_Voronoi_volume_A3": 8.3, "largest_move_of_the_host_A": 0.15, "guest_Bader_charge_e": 0.3, "segregation_energy_eV": 0.19}}, {"form": "in place of Rh, 3.0 Å from the plane", "such_places_per_nm2": 31.98, "r²SCAN": {"site_without_the_guest": {"neighbours": "12 Rh at a mean 2.69 Å", "Voronoi_volume_A3": 13.7}, "guest_off_that_site_A": 1.35, "guest_to_neighbours_A": {"Rh": [2.02, 2.02, 2.03, 2.03, 2.46]}, "guest_Voronoi_volume_A3": 12.0, "largest_move_of_the_host_A": 0.07, "guest_Bader_charge_e": 0.35, "segregation_energy_eV": 1.12}}, {"form": "in place of Rh, 0.7 Å from the plane", "such_places_per_nm2": 15.99, "r²SCAN": {"site_without_the_guest": {"neighbours": "12 Rh at a mean 2.69 Å", "Voronoi_volume_A3": 13.8}, "guest_off_that_site_A": 1.2, "guest_to_neighbours_A": {"Rh": [2.03, 2.04, 2.06, 2.06]}, "guest_Voronoi_volume_A3": 12.2, "largest_move_of_the_host_A": 0.06, "guest_Bader_charge_e": 0.31, "segregation_energy_eV": 1.21}}, {"form": "interstitial, 0.7 Å from the plane", "such_places_per_nm2": 31.98, "r²SCAN": {"nearest_site_of_the_clean_cell_A": 1.51, "guest_to_neighbours_A": {"Rh": [1.87, 1.93, 1.93, 1.94]}, "guest_Voronoi_volume_A3": 10.1, "largest_move_of_the_host_A": 0.36, "guest_Bader_charge_e": 0.85, "segregation_energy_eV": 1.63}}], "lowest_form": {"segregation_energy_eV": {"r²SCAN": 0.01, "PBEsol": 0.0, "RPBE": 0.0}, "agreement": "In r²SCAN, PBEsol and RPBE the value is within 0.05 eV of zero."}, "cohesion": {"method": "The cell is parted at the weakest cut that was found for the clean boundary (others may be as weak) by 13 Å of vacuum, with a dipole correction, and relaxed. The change in the work of separation is the guest's energy on the faces less that in its lowest form at the boundary (Rice and Wang's measure), so a positive one strengthens it and a negative one embrittles it. This is ideal brittle parting, with no plasticity, and it matters only as far as the guest gathers there. r²SCAN relaxed 3 of the potential's forms on the faces.", "lab_check": "This sort passed its lab check, of the sign of a guest's effect on cohesion in metals. Most of those measurements are loose, and the size of the change is unchecked.", "doubts": ["Some of these results are doubtful; see the notes after them."], "with_the_guest_in_its_lowest_form_on_or_just_under_either_face": {"form": "added, 0.9 Å beneath the outermost plane of a face", "r²SCAN": {"guest_to_neighbours_A": {"Rh": [2.01, 2.01, 2.01, 2.07, 2.07, 2.07]}, "guest_Voronoi_volume_A3": 8.5, "largest_move_of_the_host_A": 0.25, "guest_Bader_charge_e": 0.33, "change_in_work_function_eV": 0.0, "segregation_energy_eV": -0.32}, "change_in_work_of_separation_eV_per_guest": {"r²SCAN": -0.33, "PBEsol": -0.32, "RPBE": -0.26}, "at_this_coverage": {"r²SCAN": {"J_m2": -0.07, "percent_of_the_clean_work": -1.6}}, "agreement": "The methods agree on the sign. In r²SCAN, PBEsol and RPBE it lowers the work of separation of the boundary. They span 0.07 eV, or 21% of the largest."}, "with_the_guest_left_where_that_cut_finds_it": "the same form", "notes_on_the_results": {"doubts": ["In r²SCAN, on the faces, the cell without the guest is magnetic, which may be an artefact."]}}, "structure": {"about": "The lowest form at the boundary, relaxed in r²SCAN, in Å, from the guest outwards. The boundary is normal to z.", "cell": [[8.062, 4.655, 0.0], [-8.062, 4.655, 0.0], [0.0, 0.0, 26.337]], "atoms": "B 0.00 0.00 0.00; Rh 0.00 -1.65 1.17; Rh -1.43 0.83 1.17; Rh 1.43 0.83 1.17; Rh -1.43 -0.83 -1.18; Rh 0.00 1.65 -1.18; Rh 1.43 -0.83 -1.18; Rh -2.71 -1.56 1.11; Rh 2.71 -1.56 1.11; Rh 0.00 3.13 1.11; Rh 2.71 1.56 -1.11; Rh -2.71 1.56 -1.11; Rh 0.00 -3.13 -1.11; Rh 0.00 0.00 3.34; Rh 0.00 0.00 -3.34; Rh -4.04 0.77 1.09; Rh 4.04 0.77 1.09; Rh 4.04 -0.77 -1.10; Rh -4.04 -0.77 -1.10; Rh 1.35 2.33 -3.32; Rh 2.69 0.01 -3.32; Rh -1.36 2.33 -3.32; Rh 1.35 -2.33 3.32; Rh -1.36 -2.33 3.32; Rh 2.70 -0.01 3.32; Rh -2.70 -0.01 3.32; Rh 1.34 -2.34 -3.32; Rh 1.34 2.34 3.32; Rh -1.34 2.34 3.32; Rh -2.70 0.01 -3.32; Rh -1.34 -2.34 -3.32; Rh 5.38 -1.54 1.09; Rh -5.38 -1.54 1.09; Rh 5.38 1.54 -1.10; Rh -5.38 1.54 -1.10; Rh 4.03 2.33 3.31; Rh 0.00 -4.65 3.31; Rh 0.00 4.65 -3.31; Rh -4.03 2.33 3.31; Rh 4.03 -2.33 -3.31; Rh -4.03 -2.33 -3.31; Rh 1.34 0.77 -5.51; Rh -1.35 0.77 -5.51; Rh 0.00 -1.55 5.51; Rh -1.34 0.78 5.51; Rh 0.00 -1.56 -5.51; Rh 1.35 0.78 5.51; Rh 5.37 0.00 3.31; Rh -5.38 0.00 3.31; Rh 5.37 0.00 -3.31; Rh -5.38 0.00 -3.31; Rh 0.00 3.10 -5.51; Rh 2.69 -1.56 -5.51; Rh -2.69 -1.56 -5.51; Rh -2.69 -1.55 5.51; Rh 2.69 -1.55 5.51; Rh 0.00 3.11 5.51; Rh 6.71 0.77 1.09; Rh -6.71 0.77 1.09; Rh -6.71 -0.77 -1.10; Rh 6.71 -0.77 -1.10; Rh 2.69 3.10 -5.51; Rh -1.34 -3.88 5.51; Rh -4.03 0.78 5.51; Rh 4.03 0.77 -5.51; Rh 4.03 0.78 5.51; Rh -4.04 0.77 -5.51; Rh 0.00 1.55 -7.69; Rh 1.34 -0.78 -7.69; Rh -1.35 -0.78 -7.69; Rh -1.34 -0.78 7.69; Rh 5.37 -1.55 -5.51; Rh 0.00 1.55 7.69; Rh 1.35 -0.78 7.69; Rh -5.37 -1.55 5.51; Rh 5.38 -1.55 5.51; Rh 2.69 1.55 -7.69; Rh -2.69 1.55 -7.69; Rh -2.69 1.55 7.69; Rh 0.00 -3.10 7.69; Rh 2.69 1.55 7.69; Rh 0.00 -3.11 -7.69; Rh 1.34 3.87 -7.69; Rh -1.35 3.87 -7.69; Rh 4.03 -0.78 -7.69; Rh 6.72 0.77 -5.51; Rh -4.03 -0.78 -7.69; Rh -6.72 0.78 5.51; Rh -4.03 -0.78 7.69; Rh 4.03 -0.78 7.69; Rh -6.72 0.77 -5.51; Rh 5.37 1.55 -7.69; Rh -5.37 1.55 7.69; Rh -5.38 1.55 -7.69; Rh 5.37 1.55 7.69; Rh 0.00 0.00 9.88; Rh 0.00 -0.01 -9.88; Rh 1.34 2.33 9.88; Rh -6.72 -0.77 7.69; Rh 1.34 2.32 -9.88; Rh -1.34 2.33 9.88; Rh 2.69 0.00 9.88; Rh -2.69 0.00 9.88; Rh 1.34 -2.33 9.88; Rh -1.34 -2.33 9.88; Rh 6.72 -0.77 7.69; Rh -1.35 2.32 -9.88; Rh 2.68 -0.01 -9.88; Rh -2.69 -0.01 -9.88; Rh 1.34 -2.33 -9.88; Rh -1.35 -2.33 -9.88; Rh 0.00 4.65 -9.88; Rh 4.03 2.32 -9.88; Rh 0.00 4.65 9.88; Rh -4.03 2.33 9.88; Rh 4.03 2.33 9.88; Rh -4.03 2.32 -9.88; Rh 5.37 -0.01 -9.88; Rh -5.37 0.00 9.88; Rh 5.38 0.00 9.88; Rh -5.38 -0.01 -9.88; Rh 1.34 0.77 12.07; Rh -1.34 0.77 12.07; Rh 0.00 -1.55 12.07; Rh 0.00 1.55 -12.08; Rh 1.34 -0.78 -12.08; Rh -1.35 -0.78 -12.08; Rh 0.00 3.10 12.07; Rh 2.69 -1.55 12.07; Rh -2.69 -1.55 12.07; Rh 2.68 1.55 -12.08; Rh -2.69 1.55 -12.08; Rh 0.00 -3.11 -12.08; Rh 2.69 3.10 12.07; Rh -2.69 3.10 12.07; Rh 4.03 0.77 12.07; Rh -4.03 0.77 12.07; Rh 1.34 3.87 -12.08; Rh -1.35 3.87 -12.08; Rh 4.03 -0.78 -12.08; Rh -4.03 -0.78 -12.08; Rh 5.37 1.55 -12.08; Rh -5.38 1.55 -12.08; Rh 6.72 0.77 12.07; Rh -6.72 0.77 12.07"}, "run_times": ["relaxations with the learned potential PET-MAD, which propose the guest's sites, 3 runs (108 to 144 atoms): 91 to 160 s each on 16 vCPUs (AMD EPYC).", "r²SCAN relaxation, 10 runs (108 to 145 atoms): 100 to 819 s each on 8 vCPUs (AMD EPYC, Intel Xeon).", "r²SCAN single point, with a search for lower electronic states, in the DFT code, 4 runs (108 to 145 atoms): 33 to 148 s each on one H200.", "r²SCAN single point, with a search for lower electronic states, in the DFT code, 2 runs (109 to 144 atoms): 34 to 61 s each on one H100.", "PBEsol stresses of the perfect crystal, for its lattice, in the DFT code (1 atoms): 6 s on 16 vCPUs (AMD EPYC).", "PBEsol single point, with a search for lower electronic states, in the DFT code, 2 runs (108 to 109 atoms): 144 to 432 s each on 8 vCPUs (AMD EPYC).", "RPBE stresses of the perfect crystal, for its lattice, in the DFT code (1 atoms): 5 s on 16 vCPUs (AMD EPYC).", "RPBE single point, with a search for lower electronic states, in the DFT code, 2 runs (108 to 109 atoms): 247 to 432 s each on 8 vCPUs (AMD EPYC).", "r²SCAN single point, with a search for lower electronic states, in the DFT code, 5 runs (144 to 145 atoms): 1,453 to 2,514 s each on 16 vCPUs (AMD EPYC, Intel Xeon).", "PBEsol single point, with a search for lower electronic states, in the DFT code, 4 runs (144 to 145 atoms): 25 to 54 s each on one H200.", "RPBE single point, with a search for lower electronic states, in the DFT code, 4 runs (144 to 145 atoms): 30 to 49 s each on one H200.", "r²SCAN relaxation (144 atoms): 736 s on 16 vCPUs (AMD EPYC).", "r²SCAN relaxation, 4 runs (144 to 145 atoms): 34 to 42 s each on one H200."]}